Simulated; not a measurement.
{"material": "I4₁/amd ScVO₄(100) on I-42d AgGaTe₂(101)", "family": "junctions of semiconductors and insulators", "design": {"substrate": "AgGaTe2", "film": "ScVO4", "fit": 1}, "method": "One abrupt interface between two stoichiometric slabs in vacuum, at 0 K, with the film strained to the substrate. Indices are on the axes of each space group's standard setting. Each crystal was relaxed beforehand in r²SCAN+rVV10 in VASP. The learned potential PET-MAD ranked its faces and endings, and with D3 chose the arrangement, and but for magnetic metals and some other magnets set the film's thinning and inner displacements and each slab's far face, which DFT holds as they are. r²SCAN+rVV10 in our DFT code (PAW, 480 eV, dipole correction) relaxed up to 6 Å on each side of the interface, and the same atoms of each slab alone, for up to three pairs of endings. The values are those of the pair with the highest work of separation less the cost of its two cuts, which is the potential's less what the bare slabs gain in DFT. Band edges are those of the unstrained bulk crystals in HSE06, plus any spin–orbit shift from r²SCAN in VASP, lined up by the atoms' potentials in each slab's middle, and followed to the interface along any field there.", "check_against_measurements": {"summary": "The valence offsets were compared with published measurements on 103 pairs, whatever face was measured, and the conduction offsets on 40, many of them derived from measured gaps. They were 0.91 and 0.93 eV off (root mean square). Half of the valence offsets were within 0.38 eV, but 19 missed by over 1 eV, and the worst by 3.9 eV. Sorted afterwards, those with a face that is said to be made neutral by a partly filled plane, or with a warning of a field, did no better than predicting no change, and those with a gap of over 6 eV were about 1.2 eV off. The work and the dipole are unchecked. About a fifth of the library was added after this comparison: most of its magnets, ordered alloys and semimetals, every crystal of over 24 atoms, and those with Pr, Nd or a noble gas.", "properties": {"valence offset": {"bar": "missed, with a mean error in a change of 0.92 eV, against a bar of 0.35 and 1.76 for predicting no change", "least_change_taken_as_resolved": "0.95 eV"}, "conduction offset": {"bar": "missed, with a mean error in a change of 0.70 eV, against a bar of 0.35 and 1.42 for predicting no change", "least_change_taken_as_resolved": "0.95 eV"}}}, "known_limit": "Our DFT code often warns that a k-mesh, which is shifted off Γ, lacks the crystal's symmetry. For 107 bulk crystals with that warning, the HSE06 gaps were within 0.1 eV of VASP's. Its effect on the slabs is untested.", "warnings": ["Nothing tests how far the two crystals would react in time, or whether this interface could be grown. Other faces, endings or oxygen contents can give very different values."], "caution": "Some of these results are doubtful; see the notes after them.", "substrate": {"formula": "AgGaTe2", "space_group": "I-42d", "lattice_lengths_A": [6.32, 6.32, 12.068], "face": "(101)", "cells_in_the_ending": 1, "outer_planes_before_relaxing": "Te, Ga at 0.6 Å, Te at 1.3 Å, Ga at 2.0 Å", "on_the_relaxed_bare_face": "each element's outermost atom lies at a depth of 0.0 Å for Te, 1.2 Å for Ga and 3.2 Å for Ag", "hse06_gap_eV": 1.06, "r2scan_rvv10_gap_without_spin_orbit_coupling_eV": 0.77, "spin_orbit_coupling_included": true, "bare_ionisation_energy_eV": 5.22, "bare_electron_affinity_eV": 4.16}, "film": {"formula": "ScVO4", "space_group": "I4_1/amd", "lattice_lengths_A": [6.775, 6.775, 6.118], "face": "(100)", "cells_in_the_ending": 1, "outer_planes_before_relaxing": "O₂, Sc₂V₂O₄ at 1.3 Å, O₂ at 2.6 Å", "on_the_relaxed_bare_face": "each element's outermost atom lies at a depth of 0.0 Å for O, 1.2 Å for V and 1.3 Å for Sc", "note": "The lattice lengths are the unstrained crystal's, and the bare levels the strained film's.", "hse06_gap_eV": 4.14, "r2scan_rvv10_gap_without_spin_orbit_coupling_eV": 2.99, "spin_orbit_coupling_included": false, "bare_ionisation_energy_eV": 8.82, "bare_electron_affinity_eV": 4.68}, "fit": "2 cells of ScVO₄(100) on 2 of AgGaTe₂(101), with [001] along [010], in 86.1 Å² and 208 atoms; the film is strained by +3.3% and +0.5% in the plane and −1.2% along its normal", "values": {"valence_offset_eV": -3.75, "conduction_offset_eV": -0.67, "work_of_separation_J_per_m2": 0.28, "shortest_distance_across_A": 1.96, "interface_dipole_eV": -0.16, "alignment": "staggered (type II), with the lower conduction edge in ScVO₄ and the higher valence edge in AgGaTe₂"}, "standard_errors": {"valence_offset_eV": 0.2, "conduction_offset_eV": 0.2, "interface_dipole_eV": 0.2}, "definitions": {"valence_offset_eV": "The film's valence edge less the substrate's.", "conduction_offset_eV": "The film's conduction edge less the substrate's.", "work_of_separation_J_per_m2": "The energy to part the interface into two relaxed slabs, with the film still strained.", "shortest_distance_across_A": "The shortest distance between an atom of the substrate and one of the film.", "interface_dipole_eV": "How far joining raises the film's levels against the substrate's, from where a common vacuum level puts them.", "standard_errors": "Rough allowances for tied endings, a field in a slab, charge in r²SCAN's bands or a semimetal's gap on the k-mesh. They aren't statistical, and leave out the method's own error."}, "search": ["the learned potential PET-MAD, with D3's dispersion, relaxed 32 placings of 2 pairs of endings, and has a work of separation of 0.35 J/m² for this one", "AgGaTe₂ ends, before relaxing and in one cell of its face, in Te, Ga at 0.6 Å, Te at 1.3 Å, Ga at 2.0 Å", "ScVO₄ ends, before relaxing and in one cell of its face, in O₂, Sc₂V₂O₄ at 1.3 Å, O₂ at 2.6 Å"], "other_endings": ["in the same DFT with AgGaTe₂ ending in Ag, Te at 0.7 Å, Ag at 1.4 Å, Te at 2.2 Å, which ranks 0.05 J/m² behind: valence offset −3.69 eV, conduction offset −0.61 eV, dipole +0.02 eV and work of separation 0.23 J/m², with a bare ionisation energy of 5.11 eV for AgGaTe₂ and O–Ag nearest across (its joined cell's furthest atom, of Ag, moved 1.18 Å; less sure, for charge in r²SCAN's own bands and a rearranged bare slab)"], "bonding": "shortest distance across 1.96 Å (O–Ga, the film's atom first); contacts within 1.17 times their covalent radii and 0.7 Å of both atoms' shortest: O–Ga 1.2 per nm² at 1.96 Å, Sc–Te 1.2 per nm² at 3.32 Å", "structure": {"cell_A": [[6.32, 0.0, 0.0], [0.0, 13.622, 0.0], [0.0, 0.0, 56.0]], "symbols": "Ag Te Ag Te Ga Te Ga Te Ag Te Ag Te Ga Te Ga Te Ag Te Ag Te Ga Te Ga Te Ag Te Ag Te Ga Te Ga Te Ag Te Ag Te Ga Te Ga Te Ag Te Ag Te Ga Te Ga Te Ag Te Ag Te Ga Te Ga Te Ag Te Ag Te Ga Te Ga Te O O Sc Sc V V O O O O O O O O Sc Sc V V O O O O O O O O Sc Sc V V O O O O O O O O Sc Sc V V O O O O O O O O Sc Sc V V O O O O O O O O Sc Sc V V O O O O O O O O Sc Sc V V O O O O O O O O Sc Sc V V O O O O O O O O Sc Sc V V O O O O O O O O Sc Sc V V O O O O O O O O Sc Sc V V O O O O O O O O Sc Sc V V O O O O O O", "substrate_atoms": 64, "positions_from_the_learned_potential_A": [[6.15, 2.56, 7.68], [4.11, 4.02, 6.96], [5.97, 5.41, 8.38], [1.73, 1.2, 8.87], [3.24, 3.36, 9.32], [1.73, 5.39, 10.13], [0.01, 0.7, 10.81], [4.75, 2.71, 11.4], [6.32, 4.83, 12.21], [1.47, 0.09, 12.91], [3.16, 2.15, 13.61], [1.58, 4.28, 14.41], [3.16, 6.29, 15.01], [4.85, 1.55, 15.71], [6.32, 3.62, 16.41], [4.74, 5.64, 17.01], [3.16, 0.95, 17.81], [1.47, 3.02, 18.51], [3.16, 5.09, 19.21], [4.74, 0.4, 20.01], [6.32, 2.41, 20.61], [4.85, 4.48, 21.31], [6.32, 6.55, 22.01], [1.58, 1.76, 22.61], [3.1, 3.93, 23.45], [1.48, 6.08, 24.08], [0.16, 0.93, 24.86], [5.05, 3.29, 25.34], [0.0, 5.49, 26.2], [1.69, 0.58, 27.11], [2.86, 2.79, 26.56], [1.98, 4.83, 27.71], [3.0, 9.37, 7.68], [0.95, 10.84, 6.96], [2.81, 12.22, 8.38], [4.89, 8.01, 8.87], [0.09, 10.17, 9.32], [4.89, 12.2, 10.13], [3.17, 7.51, 10.81], [1.59, 9.52, 11.4], [3.16, 11.64, 12.21], [4.63, 6.9, 12.91], [6.32, 8.97, 13.61], [4.74, 11.09, 14.41], [6.32, 13.1, 15.01], [1.69, 8.36, 15.71], [3.16, 10.43, 16.41], [1.58, 12.45, 17.01], [6.32, 7.76, 17.81], [4.63, 9.83, 18.51], [0.0, 11.9, 19.21], [1.58, 7.21, 20.01], [3.16, 9.22, 20.61], [1.69, 11.29, 21.31], [3.16, 13.36, 22.01], [4.74, 8.57, 22.61], [0.02, 10.67, 23.46], [4.58, 12.71, 24.12], [3.35, 8.03, 25.02], [1.53, 10.07, 25.68], [3.06, 12.14, 26.22], [4.85, 7.36, 27.26], [6.26, 9.58, 27.72], [4.49, 11.42, 28.26], [3.74, 9.4, 49.04], [4.5, 12.82, 49.04], [6.26, 12.82, 47.71], [1.98, 9.4, 47.71], [4.94, 9.41, 47.9], [3.3, 12.81, 47.89], [6.03, 10.74, 47.97], [2.22, 11.47, 47.96], [6.04, 8.09, 47.96], [2.2, 7.31, 47.95], [4.44, 12.82, 46.53], [3.81, 9.4, 46.53], [0.62, 12.81, 45.77], [1.3, 9.41, 45.78], [3.31, 9.41, 44.5], [4.94, 12.81, 44.5], [1.76, 12.81, 44.49], [0.17, 9.41, 44.49], [2.84, 7.32, 44.49], [5.4, 8.09, 44.48], [2.85, 11.5, 44.48], [5.39, 10.72, 44.48], [1.29, 9.41, 43.2], [0.63, 12.81, 43.2], [3.79, 9.4, 42.45], [4.45, 12.82, 42.45], [0.14, 12.82, 41.15], [1.78, 9.41, 41.15], [4.92, 9.41, 41.15], [3.32, 12.81, 41.15], [6.03, 10.71, 41.16], [2.22, 11.51, 41.15], [6.03, 8.11, 41.15], [2.21, 7.3, 41.15], [4.45, 12.82, 39.85], [3.79, 9.41, 39.86], [0.63, 12.81, 39.1], [1.29, 9.41, 39.1], [3.3, 9.41, 37.81], [4.94, 12.81, 37.81], [1.76, 12.82, 37.81], [0.16, 9.41, 37.81], [2.87, 7.3, 37.81], [5.38, 8.11, 37.81], [2.87, 11.52, 37.81], [5.37, 10.7, 37.81], [1.29, 9.41, 36.51], [0.63, 12.81, 36.51], [3.79, 9.4, 35.76], [4.45, 12.82, 35.76], [0.11, 12.83, 34.5], [1.71, 9.4, 34.45], [4.91, 9.41, 34.49], [3.3, 12.8, 34.48], [6.0, 10.71, 34.43], [2.21, 11.48, 34.46], [6.01, 8.11, 34.46], [2.22, 7.33, 34.49], [4.41, 12.8, 33.17], [3.71, 9.38, 33.22], [0.59, 12.88, 32.44], [1.26, 9.32, 32.22], [3.33, 9.39, 31.3], [5.09, 12.94, 31.23], [1.73, 12.76, 31.11], [0.06, 9.44, 31.0], [2.85, 7.37, 30.96], [5.23, 8.17, 31.07], [2.62, 11.31, 31.05], [5.28, 10.74, 31.18], [0.77, 9.45, 29.43], [0.56, 12.85, 29.94], [3.74, 2.59, 49.04], [4.5, 6.01, 49.04], [6.26, 6.01, 47.71], [1.98, 2.58, 47.71], [4.94, 2.6, 47.9], [3.3, 6.0, 47.89], [6.03, 3.93, 47.97], [2.22, 4.66, 47.96], [6.04, 1.28, 47.96], [2.2, 0.5, 47.95], [4.44, 6.0, 46.53], [3.81, 2.59, 46.53], [0.62, 6.0, 45.77], [1.3, 2.6, 45.78], [3.31, 2.6, 44.5], [4.94, 6.0, 44.5], [1.76, 6.0, 44.49], [0.17, 2.6, 44.49], [2.84, 0.51, 44.49], [5.4, 1.28, 44.48], [2.85, 4.69, 44.48], [5.39, 3.91, 44.48], [1.29, 2.6, 43.2], [0.63, 6.0, 43.2], [3.79, 2.59, 42.45], [4.45, 6.01, 42.45], [0.14, 6.01, 41.15], [1.78, 2.6, 41.15], [4.92, 2.6, 41.15], [3.32, 6.0, 41.15], [6.03, 3.9, 41.16], [2.22, 4.7, 41.15], [6.03, 1.3, 41.15], [2.21, 0.48, 41.15], [4.45, 6.0, 39.85], [3.79, 2.6, 39.86], [0.63, 6.0, 39.1], [1.29, 2.6, 39.1], [3.3, 2.6, 37.81], [4.94, 6.0, 37.81], [1.76, 6.0, 37.81], [0.16, 2.6, 37.81], [2.87, 0.49, 37.81], [5.38, 1.3, 37.81], [2.87, 4.71, 37.81], [5.37, 3.89, 37.81], [1.29, 2.6, 36.51], [0.63, 6.0, 36.51], [3.79, 2.59, 35.76], [4.45, 6.01, 35.76], [0.14, 6.0, 34.51], [1.79, 2.59, 34.5], [4.92, 2.6, 34.48], [3.31, 6.01, 34.48], [6.0, 3.92, 34.46], [2.23, 4.69, 34.48], [5.99, 1.29, 34.48], [2.23, 0.5, 34.48], [4.43, 6.03, 33.17], [3.77, 2.6, 33.18], [0.65, 6.05, 32.45], [1.26, 2.55, 32.44], [3.09, 2.51, 31.27], [5.14, 6.02, 31.26], [1.76, 6.04, 31.09], [0.15, 2.62, 31.08], [2.95, 0.38, 31.02], [5.26, 1.38, 31.01], [2.8, 4.66, 31.03], [5.47, 4.01, 30.98], [1.35, 2.49, 29.93], [0.53, 6.14, 29.96]], "relaxed_positions_A": [[6.15, 2.56, 7.68], [4.11, 4.02, 6.96], [5.97, 5.41, 8.38], [1.73, 1.2, 8.87], [3.24, 3.36, 9.32], [1.73, 5.39, 10.13], [0.01, 0.7, 10.81], [4.75, 2.71, 11.4], [6.32, 4.83, 12.21], [1.47, 0.09, 12.91], [3.16, 2.15, 13.61], [1.58, 4.28, 14.41], [3.16, 6.29, 15.01], [4.85, 1.55, 15.71], [6.32, 3.62, 16.41], [4.74, 5.64, 17.01], [3.16, 0.95, 17.81], [1.47, 3.02, 18.51], [3.16, 5.09, 19.21], [4.74, 0.4, 20.01], [6.32, 2.41, 20.61], [4.85, 4.48, 21.31], [6.32, 6.55, 22.01], [1.58, 1.76, 22.61], [3.14, 3.91, 23.48], [1.5, 6.08, 24.08], [0.18, 0.9, 24.85], [5.09, 3.27, 25.36], [0.01, 5.5, 26.19], [1.72, 0.57, 27.09], [2.86, 2.78, 26.48], [1.98, 4.79, 27.7], [3.0, 9.37, 7.68], [0.95, 10.84, 6.96], [2.81, 12.22, 8.38], [4.89, 8.01, 8.87], [0.09, 10.17, 9.32], [4.89, 12.2, 10.13], [3.17, 7.51, 10.81], [1.59, 9.52, 11.4], [3.16, 11.64, 12.21], [4.63, 6.9, 12.91], [6.32, 8.97, 13.61], [4.74, 11.09, 14.41], [6.32, 13.1, 15.01], [1.69, 8.36, 15.71], [3.16, 10.43, 16.41], [1.58, 12.45, 17.01], [6.32, 7.76, 17.81], [4.63, 9.83, 18.51], [0.0, 11.9, 19.21], [1.58, 7.21, 20.01], [3.16, 9.22, 20.61], [1.69, 11.29, 21.31], [3.16, 13.36, 22.01], [4.74, 8.57, 22.61], [0.04, 10.65, 23.45], [4.59, 12.69, 24.12], [3.38, 8.01, 25.03], [1.55, 10.06, 25.69], [3.08, 12.13, 26.2], [4.86, 7.37, 27.3], [6.27, 9.58, 27.72], [4.42, 11.36, 28.31], [3.74, 9.4, 49.03], [4.5, 12.83, 49.02], [6.25, 12.83, 47.7], [1.98, 9.4, 47.69], [4.94, 9.42, 47.88], [3.3, 12.81, 47.87], [6.03, 10.75, 47.95], [2.22, 11.48, 47.94], [6.04, 8.1, 47.94], [2.2, 7.32, 47.94], [4.44, 12.82, 46.51], [3.81, 9.41, 46.51], [0.62, 12.81, 45.76], [1.3, 9.41, 45.76], [3.31, 9.41, 44.48], [4.94, 12.82, 44.48], [1.76, 12.82, 44.47], [0.16, 9.41, 44.47], [2.84, 7.32, 44.47], [5.4, 8.1, 44.46], [2.85, 11.51, 44.46], [5.39, 10.72, 44.47], [1.29, 9.41, 43.18], [0.63, 12.82, 43.18], [3.79, 9.41, 42.43], [4.45, 12.82, 42.43], [0.14, 12.82, 41.13], [1.78, 9.41, 41.13], [4.92, 9.41, 41.13], [3.32, 12.82, 41.13], [6.02, 10.71, 41.14], [2.22, 11.52, 41.13], [6.03, 8.12, 41.13], [2.21, 7.3, 41.13], [4.45, 12.82, 39.84], [3.79, 9.41, 39.84], [0.63, 12.81, 39.09], [1.29, 9.42, 39.09], [3.3, 9.42, 37.79], [4.94, 12.82, 37.79], [1.76, 12.82, 37.79], [0.16, 9.41, 37.79], [2.86, 7.31, 37.79], [5.38, 8.11, 37.79], [2.87, 11.52, 37.79], [5.37, 10.71, 37.79], [1.29, 9.41, 36.49], [0.63, 12.82, 36.49], [3.79, 9.41, 35.74], [4.45, 12.82, 35.74], [0.09, 12.83, 34.46], [1.72, 9.41, 34.39], [4.9, 9.41, 34.46], [3.3, 12.81, 34.46], [6.0, 10.72, 34.42], [2.22, 11.49, 34.44], [6.01, 8.11, 34.44], [2.23, 7.33, 34.48], [4.4, 12.82, 33.15], [3.72, 9.39, 33.2], [0.59, 12.91, 32.45], [1.29, 9.31, 32.25], [3.35, 9.4, 31.25], [5.08, 12.94, 31.16], [1.72, 12.78, 31.12], [0.08, 9.46, 31.02], [2.88, 7.36, 30.99], [5.24, 8.19, 31.07], [2.61, 11.33, 31.1], [5.3, 10.75, 31.24], [0.8, 9.48, 29.48], [0.55, 12.85, 29.93], [3.74, 2.59, 49.03], [4.5, 6.02, 49.02], [6.25, 6.02, 47.7], [1.98, 2.59, 47.69], [4.94, 2.61, 47.88], [3.3, 6.0, 47.87], [6.03, 3.94, 47.95], [2.22, 4.67, 47.94], [6.04, 1.29, 47.94], [2.2, 0.51, 47.94], [4.44, 6.01, 46.51], [3.81, 2.6, 46.51], [0.62, 6.0, 45.76], [1.3, 2.6, 45.76], [3.31, 2.6, 44.48], [4.94, 6.01, 44.48], [1.76, 6.01, 44.47], [0.16, 2.6, 44.47], [2.84, 0.51, 44.47], [5.4, 1.29, 44.46], [2.85, 4.7, 44.46], [5.39, 3.91, 44.47], [1.29, 2.6, 43.18], [0.63, 6.01, 43.18], [3.79, 2.6, 42.43], [4.45, 6.01, 42.43], [0.14, 6.01, 41.13], [1.78, 2.6, 41.13], [4.92, 2.6, 41.13], [3.32, 6.01, 41.13], [6.02, 3.9, 41.14], [2.22, 4.71, 41.13], [6.03, 1.31, 41.13], [2.21, 0.49, 41.13], [4.45, 6.01, 39.84], [3.79, 2.6, 39.84], [0.63, 6.0, 39.09], [1.29, 2.61, 39.09], [3.3, 2.61, 37.79], [4.94, 6.01, 37.79], [1.76, 6.01, 37.79], [0.16, 2.6, 37.79], [2.86, 0.5, 37.79], [5.38, 1.3, 37.79], [2.87, 4.71, 37.79], [5.37, 3.9, 37.79], [1.29, 2.6, 36.49], [0.63, 6.01, 36.49], [3.79, 2.6, 35.74], [4.45, 6.01, 35.74], [0.11, 6.0, 34.47], [1.79, 2.6, 34.46], [4.91, 2.61, 34.45], [3.31, 6.01, 34.46], [5.99, 3.92, 34.45], [2.23, 4.69, 34.46], [5.98, 1.29, 34.47], [2.23, 0.51, 34.47], [4.42, 6.02, 33.15], [3.76, 2.6, 33.16], [0.63, 6.07, 32.46], [1.25, 2.56, 32.44], [3.06, 2.52, 31.23], [5.13, 6.05, 31.21], [1.76, 6.05, 31.11], [0.13, 2.63, 31.08], [2.94, 0.39, 31.02], [5.25, 1.38, 31.0], [2.78, 4.66, 31.05], [5.46, 4.03, 30.98], [1.32, 2.49, 29.93], [0.55, 6.16, 29.96]], "largest_force_eV_per_A": 0.017}, "notes_on_the_results": {"warnings": ["In r²SCAN's narrower gaps the two crystals' bands overlap, so charge that passes between them may make the offsets too small."]}, "run_times": ["structure search with the learned potential PET-MAD and D3 (208 atoms): 563 s on 16 vCPUs (AMD EPYC).", "r²SCAN+rVV10 potentials and edges of a bulk crystal in our DFT code, 2 runs (8 to 12 atoms): 7 to 8 s each on 16 vCPUs (AMD EPYC).", "HSE06 band edges of a bulk crystal in our DFT code, 2 runs (8 to 12 atoms): 10 to 13 s each on 16 vCPUs (AMD EPYC).", "r²SCAN+rVV10 relaxation of a slab in our DFT code, 5 runs (64 to 208 atoms): 113 to 1,486 s each on 16 vCPUs (AMD EPYC, Intel Xeon).", "r²SCAN+rVV10 single point of a slab in our DFT code, 5 runs (64 to 208 atoms): 44 to 1,185 s each on 16 vCPUs (AMD EPYC, Intel Xeon)."]}